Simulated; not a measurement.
{"series": "Diffusion of the W vacancy along grain boundaries of WSi2 (C11b)", "what_changes": "the boundary", "about": "These values are gathered from the members' own records, and the series may have further members that aren't given here. A pair of members is compared in the methods that have both. The methods disagree on it if two put it in opposite orders, each by more than any stated margin, and it's otherwise too close to tell if one is within that margin. Signs are counted likewise. A percentage is null where the mean size is within the margin. Agreement between methods doesn't show that they're right.", "quantities": [{"quantity": "migration barrier in the easiest direction, in eV", "methods_and_checks": ["r²SCAN forms and saddles in the DFT code, from a learned potential's search, with the other methods as single points on those structures, scaled to their own lattices. They're at 0 K, with one defect in a small periodic cell. Each migration barrier counts from the lowest state in its own cell, so a boundary that binds the mover can have a higher one than the crystal and still carry more. A migration barrier leaves out the cost of forming the defect. Antisites weren't sought beside a guest, while one of the host's own defects stands for any small group that was found with that atom less or more. Too few measurements could be compared to pass or fail our migration barriers in conducting compounds. The mean error of r²SCAN was 1.56 eV for 3 loosely measured activation energies of guests in films of TiN (205% of their size, with all of ours too high). Such measurements disagree widely, and a film may have open gaps between its grains."], "members": [{"member": "(103)[010] symmetric tilt boundary", "r²SCAN": 4.52, "PBEsol": 4.31, "RPBE": 4.05}, {"member": "(211) twin boundary", "note": "For the W vacancy, at the boundary: in this narrow cell it can travel through its periodic image, by a closed row of displaced atoms or by leaving a part of itself behind, which is no lone defect's route. Such forms, and the hops whose proposed paths do so, were set aside. For the W vacancy, at the boundary: its highest hop along [1-20] moves 3 atoms at once, by 7.8 Å in all, in a cell only 8.4 Å wide, so its barrier may depend on that width.", "r²SCAN": 3.67, "PBEsol": 3.47, "RPBE": 3.28}, {"member": "(112)[1-10] symmetric tilt boundary", "r²SCAN": 3.93, "PBEsol": 3.64, "RPBE": 3.51}, {"member": "(114)[1-10] symmetric tilt boundary", "r²SCAN": 3.5, "PBEsol": 3.32, "RPBE": 3.14}], "agreement": {"margin": 0.05, "all methods": {"on_each_member's_sign": {"agree": 4, "disagree": 0}, "on_each_pair's_order": {"agree": 6, "disagree": 0}}, "PBEsol against r²SCAN": {"on_each_member's_sign": {"agree": 4, "disagree": 0}, "on_each_pair's_order": {"agree": 6, "disagree": 0}, "mean_difference": -0.22, "mean_absolute_difference_as_percent_of_the_mean_size": 5.6, "mean_absolute_difference_in_changes_between_members_as_percent_of_their_mean_size": 10.2}, "RPBE against r²SCAN": {"on_each_member's_sign": {"agree": 4, "disagree": 0}, "on_each_pair's_order": {"agree": 6, "disagree": 0}, "mean_difference": -0.41, "mean_absolute_difference_as_percent_of_the_mean_size": 10.5, "mean_absolute_difference_in_changes_between_members_as_percent_of_their_mean_size": 10.8}}}, {"quantity": "segregation energy of the lowest state, in eV (negative where it's bound)", "methods_and_checks": ["r²SCAN forms and saddles in the DFT code, from a learned potential's search, with the other methods as single points on those structures, scaled to their own lattices. They're at 0 K, with one defect in a small periodic cell. Each migration barrier counts from the lowest state in its own cell, so a boundary that binds the mover can have a higher one than the crystal and still carry more. A migration barrier leaves out the cost of forming the defect. Antisites weren't sought beside a guest, while one of the host's own defects stands for any small group that was found with that atom less or more. Too few measurements could be compared to pass or fail our migration barriers in conducting compounds. The mean error of r²SCAN was 1.56 eV for 3 loosely measured activation energies of guests in films of TiN (205% of their size, with all of ours too high). Such measurements disagree widely, and a film may have open gaps between its grains. The perfect crystal's energy, from which a segregation energy counts, is corrected to a cell of 432 sites, by a method's own change there, or else by that of r²SCAN (or RPBE, for RPBE+D4). In MoSi2 and WSi2 a defect's energy can converge slowly with the cell's size. So a weak binding's sign may differ at a lower coverage. "], "members": [{"member": "(103)[010] symmetric tilt boundary", "r²SCAN": -0.92, "PBEsol": -0.82, "RPBE": -0.78}, {"member": "(211) twin boundary", "note": "For the W vacancy, at the boundary: in this narrow cell it can travel through its periodic image, by a closed row of displaced atoms or by leaving a part of itself behind, which is no lone defect's route. Such forms, and the hops whose proposed paths do so, were set aside. For the W vacancy, at the boundary: its highest hop along [1-20] moves 3 atoms at once, by 7.8 Å in all, in a cell only 8.4 Å wide, so its barrier may depend on that width.", "r²SCAN": -0.48, "PBEsol": -0.37, "RPBE": -0.35}, {"member": "(112)[1-10] symmetric tilt boundary", "r²SCAN": -0.79, "PBEsol": -0.88, "RPBE": -0.74}, {"member": "(114)[1-10] symmetric tilt boundary", "r²SCAN": -1.42, "PBEsol": -1.23, "RPBE": -1.13}], "agreement": {"margin": 0.05, "all methods": {"on_each_member's_sign": {"agree": 4, "disagree": 0}, "on_each_pair's_order": {"agree": 5, "disagree": 1}}, "PBEsol against r²SCAN": {"on_each_member's_sign": {"agree": 4, "disagree": 0}, "on_each_pair's_order": {"agree": 5, "disagree": 1}, "mean_difference": 0.0775, "mean_absolute_difference_as_percent_of_the_mean_size": 13.6, "mean_absolute_difference_in_changes_between_members_as_percent_of_their_mean_size": 28.8}, "RPBE against r²SCAN": {"on_each_member's_sign": {"agree": 4, "disagree": 0}, "on_each_pair's_order": {"agree": 5, "disagree": 0, "too_close_to_tell": 1}, "mean_difference": 0.153, "mean_absolute_difference_as_percent_of_the_mean_size": 16.9, "mean_absolute_difference_in_changes_between_members_as_percent_of_their_mean_size": 24.7}}}, {"quantity": "migration barrier in the easiest direction less the perfect crystal's, in eV", "methods_and_checks": ["r²SCAN forms and saddles in the DFT code, from a learned potential's search, with the other methods as single points on those structures, scaled to their own lattices. They're at 0 K, with one defect in a small periodic cell. Each migration barrier counts from the lowest state in its own cell, so a boundary that binds the mover can have a higher one than the crystal and still carry more. A migration barrier leaves out the cost of forming the defect. Antisites weren't sought beside a guest, while one of the host's own defects stands for any small group that was found with that atom less or more. Too few measurements could be compared to pass or fail our migration barriers in conducting compounds. The mean error of r²SCAN was 1.56 eV for 3 loosely measured activation energies of guests in films of TiN (205% of their size, with all of ours too high). Such measurements disagree widely, and a film may have open gaps between its grains."], "members": [{"member": "(103)[010] symmetric tilt boundary", "r²SCAN": -1.88, "PBEsol": -1.72, "RPBE": -1.69}, {"member": "(211) twin boundary", "note": "For the W vacancy, at the boundary: in this narrow cell it can travel through its periodic image, by a closed row of displaced atoms or by leaving a part of itself behind, which is no lone defect's route. Such forms, and the hops whose proposed paths do so, were set aside. For the W vacancy, at the boundary: its highest hop along [1-20] moves 3 atoms at once, by 7.8 Å in all, in a cell only 8.4 Å wide, so its barrier may depend on that width."}, {"member": "(112)[1-10] symmetric tilt boundary", "r²SCAN": -2.47, "PBEsol": -2.38, "RPBE": -2.23}, {"member": "(114)[1-10] symmetric tilt boundary", "r²SCAN": -2.91, "PBEsol": -2.7, "RPBE": -2.6}]}, {"quantity": "activation energy of that mover's dilute flux in the easiest direction less the perfect crystal's, in eV (with the segregation energy counted)", "methods_and_checks": ["r²SCAN forms and saddles in the DFT code, from a learned potential's search, with the other methods as single points on those structures, scaled to their own lattices. They're at 0 K, with one defect in a small periodic cell. Each migration barrier counts from the lowest state in its own cell, so a boundary that binds the mover can have a higher one than the crystal and still carry more. A migration barrier leaves out the cost of forming the defect. Antisites weren't sought beside a guest, while one of the host's own defects stands for any small group that was found with that atom less or more. Too few measurements could be compared to pass or fail our migration barriers in conducting compounds. The mean error of r²SCAN was 1.56 eV for 3 loosely measured activation energies of guests in films of TiN (205% of their size, with all of ours too high). Such measurements disagree widely, and a film may have open gaps between its grains. The perfect crystal's energy, from which a segregation energy counts, is corrected to a cell of 432 sites, by a method's own change there, or else by that of r²SCAN (or RPBE, for RPBE+D4). In MoSi2 and WSi2 a defect's energy can converge slowly with the cell's size. So a weak binding's sign may differ at a lower coverage. "], "members": [{"member": "(103)[010] symmetric tilt boundary", "r²SCAN": -2.79, "PBEsol": -2.54, "RPBE": -2.47}, {"member": "(211) twin boundary", "note": "For the W vacancy, at the boundary: in this narrow cell it can travel through its periodic image, by a closed row of displaced atoms or by leaving a part of itself behind, which is no lone defect's route. Such forms, and the hops whose proposed paths do so, were set aside. For the W vacancy, at the boundary: its highest hop along [1-20] moves 3 atoms at once, by 7.8 Å in all, in a cell only 8.4 Å wide, so its barrier may depend on that width."}, {"member": "(112)[1-10] symmetric tilt boundary", "r²SCAN": -3.27, "PBEsol": -3.26, "RPBE": -2.97}, {"member": "(114)[1-10] symmetric tilt boundary", "r²SCAN": -4.33, "PBEsol": -3.93, "RPBE": -3.74}]}]}